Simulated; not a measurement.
{"formula": "BaEuCd4", "space_group": "P6/mmm", "property": "magnetic ground state among collinear orders", "method": {"name": "r²SCAN", "program": "dft", "known_error": "On compounds whose moments are Eu's in our tests, it told rightly whether a magnet has a net moment or is an antiferromagnet in 40 of 65, gave a net moment to 25 of the 51 antiferromagnets, and gave moments to all 6 that have no magnetic order. Its competing phases and elements may have used any of our builds. Put on one zero, their energies agreed within 0.13 meV per atom in nine of ten, but about one magnetic run in fifty ended in another state."}, "notes": ["The moments are spins alone, and a site's is that within a sphere whose radius is about 0.4 of its atom's shortest bond.", "r²SCAN puts Eu's filled 4f levels too high, which narrows the gap of a compound of divalent Eu or closes it, and its volume can be 5% too small.", "r²SCAN can choose the wrong magnetic order in a metal."], "caution": "Some of these results are doubtful; see the notes after them.", "structure": {"cell": {"a": 5.11, "c": 7.999}, "sites": [["Ba", "1a", 0, 0, 0], ["Eu", "1b", 0, 0, 0.5], ["Cd", "4h", "1/3", "2/3", 0.2977]], "relaxed_in": "r²SCAN", "starting_structure": "a guess, made by putting other elements into another crystal's structure, and relaxing or resizing it with learned potentials"}, "values": {"magnetic_order": "antiferromagnetic", "kind_of_order_is_decided_in_this_method": true, "net_moment_μB_per_formula_unit": 0.0, "site_moments_μB": {"Eu": [6.92, -6.92]}, "list_of_orders": [{"order": "the ground state's order (spins opposed in 2/3 of the Eu–Eu pairs at 5.09 Å and none at 8.15 Å)", "energy_meV_per_magnetic_atom": -16.8}, {"order": "spins opposed in 2/3 of the Eu–Eu pairs at 5.09 Å and all at 8.15 Å", "energy_meV_per_magnetic_atom": -13.4}, {"order": "parallel spins", "energy_meV_per_magnetic_atom": 0}, {"order": "spins opposed in none of the Eu–Eu pairs at 5.09 Å and all at 8.15 Å", "energy_meV_per_magnetic_atom": 9.7}]}, "ground_state": {"method": "r²SCAN", "program": "dft", "energy_above_hull_meV_per_atom": 0}, "notes_on_the_results": {"notes": ["By their coarse meshes of k-points, the list's energies can be several meV off.", "Spins are opposed in 2/3 of the Eu–Eu pairs at 5.11 Å. The spins form alternating (100) layers, 4.4 Å apart.", "This is the lowest state found from four collinear starts. The list's distances and energies, per Eu, are from rougher runs with fewer k-points, on the structure relaxed from parallel spins. With the two compared states relaxed and with the full k-points, this state lies 26 meV per Eu below parallel spins.", "By our own fit to the orders' energies, the Eu–Eu pairs at 5.09 Å favour opposed spins, yet this order has 1/3 of them parallel. So a non-collinear order, which this search leaves out, is likely to be lower.", "In its magnetic order, a distortion strains the crystal by up to 0.3%, which is averaged out in the structure that is given."]}}